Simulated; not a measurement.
{"series": "Paramagnetic pairs with an interstitial H in bixbyite Y₂O₃, at the charge +1", "what_changes": "its partner (a small v is a vacancy)", "about": "These values are gathered from the members' own records, and the series may have further members that aren't given here. A pair of members is compared in the methods that have both. The methods disagree on it if two put it in opposite orders, each by more than any stated margin, and it's otherwise too close to tell if one is within that margin. Signs are counted likewise. A percentage is null where the mean size is within the margin. Agreement between methods doesn't show that they're right.", "quantities": [{"quantity": "the principal hyperfine coupling of ¹⁷O, for the shell and along the axis where it's largest in HSE06, in MHz", "methods_and_checks": ["These are calculated by DFT in VASP, in HSE06, a dielectric-dependent PBE0, r²SCAN and PBEsol, all at HSE06's static structure, with no spin–orbit coupling. Even in the hybrids, a small isotropic part can be off by tens of per cent or more for that reason, as each record's tests on radicals show. Each cell has one k-point. For the same spin density a coupling goes as 1/S. Against measured couplings, HSE06's median error in size was 7% for nuclei other than transition-metal guests' own, which passed our check, and 39% for those, which missed it: d³ and d⁵ ions were too small, and the d⁷ and d⁸ ions of Co, Ni and Cu too large."], "members": [{"member": "Ca_Y, S = 1/2", "note": "on site 2 of Y's 2 kinds (6 O at a mean 2.28 Å in the crystal)", "HSE06": -272.0, "DD-PBE0": -279.0, "r²SCAN": -263.0, "PBEsol": -156.0}, {"member": "Ge_Y, S = 1/2", "note": "on site 2 of Y's 2 kinds (6 O at a mean 2.28 Å in the crystal); never the lowest charge", "HSE06": -108.0, "DD-PBE0": -109.0, "r²SCAN": -112.0, "PBEsol": -101.0}, {"member": "H_i, S = 1/2", "note": "never the lowest charge", "HSE06": -58.0, "DD-PBE0": -58.1, "r²SCAN": -63.7, "PBEsol": -51.0}, {"member": "Hf_Y, S = 1/2", "note": "on site 1 of Y's 2 kinds (6 O at a mean 2.28 Å in the crystal); never the lowest charge", "HSE06": -53.7, "DD-PBE0": -53.8, "r²SCAN": -59.6, "PBEsol": -48.2}, {"member": "N_O, S = 1/2", "note": "never the lowest charge", "HSE06": -59.1, "DD-PBE0": -57.8, "r²SCAN": -68.3, "PBEsol": -62.2}, {"member": "Si_Y, S = 1/2", "note": "on site 2 of Y's 2 kinds (6 O at a mean 2.28 Å in the crystal); never the lowest charge", "HSE06": -96.8, "DD-PBE0": -97.0, "r²SCAN": -103.0, "PBEsol": -93.7}], "agreement": {"margin": 1.0, "all methods": {"on_each_member's_sign": {"agree": 6, "disagree": 0}, "on_each_pair's_order": {"agree": 14, "disagree": 0, "too_close_to_tell": 1}}, "DD-PBE0 against HSE06": {"on_each_member's_sign": {"agree": 6, "disagree": 0}, "on_each_pair's_order": {"agree": 14, "disagree": 0, "too_close_to_tell": 1}, "mean_difference": -1.18, "mean_absolute_difference_as_percent_of_the_mean_size": 1.5, "mean_absolute_difference_in_changes_between_members_as_percent_of_their_mean_size": 3.5}, "r²SCAN against HSE06": {"on_each_member's_sign": {"agree": 6, "disagree": 0}, "on_each_pair's_order": {"agree": 15, "disagree": 0}, "mean_difference": -3.67, "mean_absolute_difference_as_percent_of_the_mean_size": 6.2, "mean_absolute_difference_in_changes_between_members_as_percent_of_their_mean_size": 7.6}, "PBEsol against HSE06": {"on_each_member's_sign": {"agree": 6, "disagree": 0}, "on_each_pair's_order": {"agree": 15, "disagree": 0}, "mean_difference": 22.6, "mean_absolute_difference_as_percent_of_the_mean_size": 21.9, "mean_absolute_difference_in_changes_between_members_as_percent_of_their_mean_size": 47.6}}}, {"quantity": "the principal hyperfine coupling of ⁸⁹Y, for the shell and along the axis where it's largest in HSE06, in MHz", "methods_and_checks": ["These are calculated by DFT in VASP, in HSE06, a dielectric-dependent PBE0, r²SCAN and PBEsol, all at HSE06's static structure, with no spin–orbit coupling. Even in the hybrids, a small isotropic part can be off by tens of per cent or more for that reason, as each record's tests on radicals show. Each cell has one k-point. For the same spin density a coupling goes as 1/S. Against measured couplings, HSE06's median error in size was 7% for nuclei other than transition-metal guests' own, which passed our check, and 39% for those, which missed it: d³ and d⁵ ions were too small, and the d⁷ and d⁸ ions of Co, Ni and Cu too large."], "members": [{"member": "Ca_Y, S = 1/2", "note": "on site 2 of Y's 2 kinds (6 O at a mean 2.28 Å in the crystal)", "HSE06": 8.42, "DD-PBE0": 8.35, "r²SCAN": 8.44, "PBEsol": 7.11}, {"member": "Ge_Y, S = 1/2", "note": "on site 2 of Y's 2 kinds (6 O at a mean 2.28 Å in the crystal); never the lowest charge", "HSE06": -8.95, "DD-PBE0": -8.91, "r²SCAN": -9.85, "PBEsol": -10.7}, {"member": "H_i, S = 1/2", "note": "never the lowest charge", "HSE06": 9.21, "DD-PBE0": 9.31, "r²SCAN": 9.03, "PBEsol": 6.67}, {"member": "Hf_Y, S = 1/2", "note": "on site 1 of Y's 2 kinds (6 O at a mean 2.28 Å in the crystal); never the lowest charge", "HSE06": 9.09, "DD-PBE0": 9.23, "r²SCAN": 8.74, "PBEsol": 6.31}, {"member": "N_O, S = 1/2", "note": "never the lowest charge", "HSE06": -34.9, "DD-PBE0": -36.0, "r²SCAN": -34.9, "PBEsol": -23.3}, {"member": "Si_Y, S = 1/2", "note": "on site 2 of Y's 2 kinds (6 O at a mean 2.28 Å in the crystal); never the lowest charge", "HSE06": -9.14, "DD-PBE0": -9.05, "r²SCAN": -9.94, "PBEsol": -11.3}], "agreement": {"margin": 1.0, "all methods": {"on_each_member's_sign": {"agree": 6, "disagree": 0}, "on_each_pair's_order": {"agree": 11, "disagree": 0, "too_close_to_tell": 4}}, "DD-PBE0 against HSE06": {"on_each_member's_sign": {"agree": 6, "disagree": 0}, "on_each_pair's_order": {"agree": 11, "disagree": 0, "too_close_to_tell": 4}, "mean_difference": -0.133, "mean_absolute_difference_as_percent_of_the_mean_size": 1.9, "mean_absolute_difference_in_changes_between_members_as_percent_of_their_mean_size": 2.3}, "r²SCAN against HSE06": {"on_each_member's_sign": {"agree": 6, "disagree": 0}, "on_each_pair's_order": {"agree": 11, "disagree": 0, "too_close_to_tell": 4}, "mean_difference": -0.368, "mean_absolute_difference_as_percent_of_the_mean_size": 2.8, "mean_absolute_difference_in_changes_between_members_as_percent_of_their_mean_size": 2.5}, "PBEsol against HSE06": {"on_each_member's_sign": {"agree": 6, "disagree": 0}, "on_each_pair's_order": {"agree": 11, "disagree": 0, "too_close_to_tell": 4}, "mean_difference": 0.177, "mean_absolute_difference_as_percent_of_the_mean_size": 27.8, "mean_absolute_difference_in_changes_between_members_as_percent_of_their_mean_size": 26.0}}}]}